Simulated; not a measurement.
{"material": "F-43m TmNiSb(110) on I4/mmm La₂O₂Te(103)", "family": "junctions of semiconductors and insulators", "design": {"substrate": "La2O2Te", "film": "TmNiSb", "fit": 1}, "method": "One abrupt interface between two stoichiometric slabs in vacuum, at 0 K, with the film strained to the substrate. Indices are on the axes of each space group's standard setting. Each crystal was relaxed beforehand in r²SCAN+rVV10 in VASP. The learned potential PET-MAD ranked its faces and endings, and with D3 chose the arrangement, and but for magnetic metals and some other magnets set the film's thinning and inner displacements and each slab's far face, which DFT holds as they are. r²SCAN+rVV10 in our DFT code (PAW, 480 eV, dipole correction) relaxed up to 6 Å on each side of the interface, and the same atoms of each slab alone, for up to three pairs of endings. The values are those of the pair with the highest work of separation less the cost of its two cuts, which is the potential's less what the bare slabs gain in DFT. Band edges are those of the unstrained bulk crystals in HSE06, plus any spin–orbit shift from r²SCAN in VASP, lined up by the atoms' potentials in each slab's middle, and followed to the interface along any field there.", "check_against_measurements": {"summary": "The valence offsets were compared with published measurements on 103 pairs, whatever face was measured, and the conduction offsets on 40, many of them derived from measured gaps. They were 0.91 and 0.93 eV off (root mean square). Half of the valence offsets were within 0.38 eV, but 19 missed by over 1 eV, and the worst by 3.9 eV. Sorted afterwards, those with a face that is said to be made neutral by a partly filled plane, or with a warning of a field, did no better than predicting no change, and those with a gap of over 6 eV were about 1.2 eV off. The work and the dipole are unchecked. About a fifth of the library was added after this comparison: most of its magnets, ordered alloys and semimetals, every crystal of over 24 atoms, and those with Pr, Nd or a noble gas.", "properties": {"valence offset": {"bar": "missed, with a mean error in a change of 0.92 eV, against a bar of 0.35 and 1.76 for predicting no change", "least_change_taken_as_resolved": "0.95 eV"}, "conduction offset": {"bar": "missed, with a mean error in a change of 0.70 eV, against a bar of 0.35 and 1.42 for predicting no change", "least_change_taken_as_resolved": "0.95 eV"}}}, "known_limit": "Where our DFT code holds a lanthanide's 4f shell in the core, it uses pslibrary's PAW files with an added f projector. That projector was set by agreement with VASP, so a repeat in VASP isn't wholly independent. Our DFT code often warns that a k-mesh, which is shifted off Γ, lacks the crystal's symmetry. For 107 bulk crystals with that warning, the HSE06 gaps were within 0.1 eV of VASP's. Its effect on the slabs is untested.", "warnings": ["The 4f electrons of Tm are held in the core, as for a trivalent atom, by pslibrary's PAW files with an added f projector that was set by agreement with VASP.", "Nothing tests how far the two crystals would react in time, or whether this interface could be grown. Other faces, endings or oxygen contents can give very different values."], "substrate": {"formula": "La2O2Te", "space_group": "I4/mmm", "lattice_lengths_A": [4.113, 4.113, 13.07], "face": "(103)", "cells_in_the_ending": 1, "outer_planes_before_relaxing": "O, La₂Te at 0.7 Å, O at 1.5 Å, O at 3.0 Å", "on_the_relaxed_bare_face": "each element's outermost atom lies at a depth of 0.0 Å for O, 0.7 Å for Te and 0.7 Å for La", "hse06_gap_eV": 2.62, "r2scan_rvv10_gap_without_spin_orbit_coupling_eV": 2.46, "spin_orbit_coupling_included": true, "bare_ionisation_energy_eV": 4.29, "bare_electron_affinity_eV": 1.67}, "film": {"formula": "TmNiSb", "space_group": "F-43m", "lattice_lengths_A": [6.233, 6.233, 6.233], "face": "(110)", "cells_in_the_ending": 1, "outer_planes_before_relaxing": "TmNiSb, TmNiSb at 2.2 Å", "on_the_relaxed_bare_face": "each element's outermost atom lies at a depth of 0.0 Å for Sb, 0.1 Å for Tm and 0.3 Å for Ni", "note": "The lattice lengths are the unstrained crystal's, and the bare levels the strained film's.", "hse06_gap_eV": 0.38, "r2scan_rvv10_gap_without_spin_orbit_coupling_eV": 0.36, "spin_orbit_coupling_included": true, "bare_ionisation_energy_eV": 3.93, "bare_electron_affinity_eV": 3.54}, "fit": "4 cells of TmNiSb(110) on 3 of La₂O₂Te(103), with [1-11] along [3-3-1], in 110.9 Å² and 225 atoms; the film is strained by +1.9% and −1.0% in the plane and −0.4% along its normal", "values": {"valence_offset_eV": 1.12, "conduction_offset_eV": -1.11, "work_of_separation_J_per_m2": 1.01, "shortest_distance_across_A": 2.16, "interface_dipole_eV": 0.75, "alignment": "straddling (type I), with the lower conduction edge in TmNiSb and the higher valence edge in TmNiSb"}, "standard_errors": {}, "definitions": {"valence_offset_eV": "The film's valence edge less the substrate's.", "conduction_offset_eV": "The film's conduction edge less the substrate's.", "work_of_separation_J_per_m2": "The energy to part the interface into two relaxed slabs, with the film still strained.", "shortest_distance_across_A": "The shortest distance between an atom of the substrate and one of the film.", "interface_dipole_eV": "How far joining raises the film's levels against the substrate's, from where a common vacuum level puts them."}, "search": ["the learned potential PET-MAD, with D3's dispersion, relaxed 32 placings, and has a work of separation of 1.00 J/m² for this one", "La₂O₂Te ends, before relaxing and in one cell of its face, in O, La₂Te at 0.7 Å, O at 1.5 Å, O at 3.0 Å", "TmNiSb ends, before relaxing and in one cell of its face, in TmNiSb, TmNiSb at 2.2 Å", "the potential has no spin, and was given Y in place of Tm"], "other_endings": [], "bonding": "shortest distance across 2.16 Å (Tm–O, the film's atom first); contacts within 1.17 times their covalent radii and 0.7 Å of both atoms' shortest: Tm–O 1.8 per nm² at 2.16 Å, Tm–Te 1.8 per nm² at 3.10–3.15 Å, Sb–La 2.7 per nm² at 3.19–3.99 Å, Ni–La 3.6 per nm² at 3.31–3.83 Å", "structure": {"cell_A": [[-6.17, -8.987, 0.0], [6.17, -8.987, 0.0], [0.0, 0.0, 56.0]], "symbols": "O La Te La O O La Te La O O La Te La O O La Te La O O La Te La O O La Te La O O La Te La O O La Te La O O La Te La O O La Te La O O La Te La O O La Te La O O La Te La O O La Te La O O La Te La O O La Te La O O La Te La O O La Te La O O La Te La O O La Te La O O La Te La O Tm Ni Sb Tm Ni Sb Tm Ni Sb Tm Ni Sb Tm Ni Sb Tm Ni Sb Tm Ni Sb Tm Ni Sb Tm Ni Sb Tm Ni Sb Tm Ni Sb Tm Ni Sb Tm Ni Sb Tm Ni Sb Tm Ni Sb Tm Ni Sb Tm Ni Sb Tm Ni Sb Tm Ni Sb Tm Ni Sb Tm Ni Sb Tm Ni Sb Tm Ni Sb Tm Ni Sb Tm Ni Sb Tm Ni Sb Tm Ni Sb Tm Ni Sb Tm Ni Sb Tm Ni Sb Tm Ni Sb Tm Ni Sb Tm Ni Sb Tm Ni Sb Tm Ni Sb Tm Ni Sb Tm Ni Sb Tm Ni Sb Tm Ni Sb Tm Ni Sb", "substrate_atoms": 105, "positions_from_the_learned_potential_A": [[0.0, -4.94, 7.1], [-0.0, -7.22, 7.77], [-0.01, -1.06, 7.77], [-2.06, -4.08, 7.8], [-2.06, -6.32, 8.52], [0.0, -7.66, 10.03], [4.11, -9.98, 10.64], [0.0, -3.89, 10.71], [-2.06, -6.81, 10.87], [-0.0, -0.09, 11.5], [4.11, -10.47, 12.98], [-2.06, -3.76, 13.65], [0.0, -6.68, 13.72], [0.0, -0.61, 13.8], [0.0, -2.89, 14.47], [-2.06, -4.3, 15.97], [-2.06, -6.59, 16.64], [4.11, -9.5, 16.71], [0.0, -3.44, 16.79], [0.0, -5.72, 17.46], [-2.06, -7.13, 18.96], [-0.0, -0.42, 19.63], [-2.06, -3.34, 19.7], [0.0, -6.26, 19.78], [-0.0, -8.54, 20.45], [0.01, -0.93, 21.96], [0.01, -3.19, 22.61], [-2.07, -6.14, 22.75], [4.09, -9.05, 22.75], [4.09, -11.35, 23.46], [-0.04, -3.65, 24.92], [0.06, -6.04, 25.39], [-1.95, -8.94, 25.69], [4.12, -11.8, 25.74], [-1.75, -5.13, 26.6], [-2.06, -13.93, 7.1], [4.11, -7.22, 7.77], [-2.06, -10.05, 7.77], [2.05, -4.08, 7.8], [2.06, -6.32, 8.52], [4.11, -7.66, 10.03], [-4.12, -9.98, 10.64], [-2.06, -12.88, 10.71], [2.06, -6.81, 10.87], [-2.06, -9.07, 11.5], [-4.11, -10.47, 12.98], [2.06, -3.76, 13.65], [4.11, -6.68, 13.72], [-2.06, -9.6, 13.8], [-2.06, -11.88, 14.47], [2.06, -4.3, 15.97], [2.06, -6.59, 16.64], [-4.11, -9.5, 16.71], [-2.06, -12.42, 16.79], [-2.06, -14.7, 17.46], [2.06, -7.13, 18.96], [-2.06, -9.41, 19.63], [2.06, -3.34, 19.7], [4.11, -6.26, 19.78], [4.11, -8.54, 20.45], [-2.07, -9.92, 21.96], [-2.08, -12.17, 22.63], [2.06, -6.13, 22.57], [-4.11, -9.02, 22.79], [-4.12, -11.29, 23.47], [-2.03, -12.63, 24.96], [4.03, -5.98, 25.42], [2.05, -8.93, 25.43], [-4.15, -11.82, 25.82], [2.02, -5.16, 25.84], [2.06, -13.93, 7.1], [-4.12, -7.22, 7.77], [2.05, -10.05, 7.77], [-0.01, -13.07, 7.8], [-0.0, -15.3, 8.52], [-4.11, -7.66, 10.03], [-0.0, -9.98, 10.64], [2.06, -12.88, 10.71], [-0.0, -15.8, 10.87], [2.06, -9.07, 11.5], [0.0, -10.47, 12.98], [-0.0, -12.75, 13.65], [-4.11, -6.68, 13.72], [2.06, -9.6, 13.8], [2.06, -11.88, 14.47], [0.0, -13.29, 15.97], [-0.0, -15.57, 16.64], [-0.0, -9.5, 16.71], [2.06, -12.42, 16.79], [2.06, -14.7, 17.46], [-0.0, -16.12, 18.96], [2.06, -9.41, 19.63], [0.0, -12.33, 19.7], [-4.11, -6.26, 19.78], [-4.11, -8.54, 20.45], [2.07, -9.99, 21.9], [2.06, -12.24, 22.64], [0.0, -15.11, 22.75], [0.02, -9.07, 22.74], [0.04, -11.36, 23.44], [2.09, -12.84, 25.12], [-4.09, -5.99, 26.08], [6.04, -8.89, 25.72], [0.05, -11.81, 25.75], [-0.26, -14.1, 26.6], [2.18, -11.56, 48.84], [3.84, -9.32, 48.66], [-0.92, -11.57, 48.9], [-0.86, -4.82, 46.58], [0.7, -11.56, 46.58], [2.21, -13.81, 46.61], [2.23, -11.56, 44.35], [-2.41, -4.82, 44.35], [-0.87, -2.58, 44.35], [5.31, -9.32, 42.15], [0.67, -11.56, 42.15], [2.22, -13.81, 42.15], [2.23, -11.56, 39.96], [-2.41, -4.82, 39.96], [-0.87, -2.58, 39.96], [-0.86, -4.82, 37.76], [0.67, -11.56, 37.76], [2.22, -9.32, 37.76], [2.23, -11.56, 35.57], [3.76, -9.31, 35.57], [-0.87, -2.58, 35.57], [-0.85, -4.82, 33.32], [0.66, -11.56, 33.36], [2.23, -13.81, 33.35], [2.21, -11.52, 31.16], [-2.4, -4.82, 31.12], [-0.89, -2.6, 31.04], [-1.0, -4.9, 28.68], [0.66, -11.46, 28.98], [2.13, -13.72, 29.03], [2.18, -7.07, 48.84], [-2.33, -13.81, 48.66], [-0.92, -7.07, 48.9], [5.31, -9.32, 46.58], [0.7, -7.07, 46.58], [2.21, -9.32, 46.61], [2.23, -7.07, 44.35], [3.76, -9.31, 44.35], [-0.87, -16.06, 44.35], [-0.86, -13.81, 42.15], [0.67, -7.07, 42.15], [2.22, -9.32, 42.15], [2.23, -7.07, 39.96], [3.76, -9.31, 39.96], [-0.87, -16.06, 39.96], [5.31, -9.32, 37.76], [0.67, -7.07, 37.76], [2.22, -4.82, 37.76], [2.23, -7.07, 35.57], [-2.41, -13.81, 35.57], [-0.87, -16.06, 35.57], [5.32, -9.32, 33.32], [0.67, -7.07, 33.34], [2.23, -9.3, 33.35], [2.23, -7.07, 31.1], [3.78, -9.32, 31.1], [-0.88, -16.05, 31.07], [5.29, -9.3, 28.74], [0.75, -7.08, 29.0], [2.16, -9.34, 28.88], [-3.99, -11.56, 48.84], [-2.33, -9.32, 48.66], [-0.92, -2.58, 48.9], [-0.86, -13.81, 46.58], [0.7, -2.58, 46.58], [2.21, -4.82, 46.61], [-3.94, -11.56, 44.35], [-2.41, -13.81, 44.35], [-0.87, -11.56, 44.35], [-0.86, -9.32, 42.15], [0.67, -2.57, 42.15], [2.22, -4.82, 42.15], [-3.94, -11.56, 39.96], [-2.41, -13.81, 39.96], [-0.87, -11.56, 39.96], [-0.86, -13.81, 37.76], [0.67, -2.57, 37.76], [-3.95, -9.32, 37.76], [-3.94, -11.56, 35.57], [-2.41, -9.31, 35.57], [-0.87, -11.56, 35.57], [-0.85, -13.8, 33.32], [0.67, -2.58, 33.34], [2.23, -4.83, 33.34], [-3.97, -11.58, 31.1], [-2.4, -13.81, 31.11], [-0.91, -11.55, 31.05], [-0.83, -13.83, 28.72], [0.67, -2.62, 28.93], [2.2, -4.84, 28.85], [-3.99, -7.07, 48.84], [-2.33, -4.82, 48.66], [-0.92, -16.06, 48.9], [-0.86, -9.32, 46.58], [0.7, -16.06, 46.58], [-3.96, -9.32, 46.61], [-3.94, -7.07, 44.35], [-2.41, -9.31, 44.35], [-0.87, -7.07, 44.35], [-0.86, -4.82, 42.15], [0.67, -16.06, 42.15], [-3.95, -9.32, 42.15], [-3.94, -7.07, 39.96], [-2.41, -9.31, 39.96], [-0.87, -7.07, 39.96], [-0.86, -9.32, 37.76], [0.67, -16.06, 37.76], [2.22, -13.81, 37.76], [-3.94, -7.07, 35.57], [-2.41, -4.82, 35.57], [-0.87, -7.07, 35.57], [-0.86, -9.31, 33.32], [0.67, -16.06, 33.35], [-3.94, -9.33, 33.35], [-3.94, -7.09, 31.15], [-2.39, -9.33, 31.1], [-0.88, -7.07, 31.06], [-0.96, -9.25, 28.68], [0.82, -16.07, 29.06], [-4.02, -9.35, 28.94]], "relaxed_positions_A": [[0.0, -4.94, 7.1], [-0.0, -7.22, 7.77], [-0.01, -1.06, 7.77], [-2.06, -4.08, 7.8], [-2.06, -6.32, 8.52], [0.0, -7.66, 10.03], [4.11, -9.98, 10.64], [0.0, -3.89, 10.71], [-2.06, -6.81, 10.87], [-0.0, -0.09, 11.5], [4.11, -10.47, 12.98], [-2.06, -3.76, 13.65], [0.0, -6.68, 13.72], [0.0, -0.61, 13.8], [0.0, -2.89, 14.47], [-2.06, -4.3, 15.97], [-2.06, -6.59, 16.64], [4.11, -9.5, 16.71], [0.0, -3.44, 16.79], [0.0, -5.72, 17.46], [-2.06, -7.13, 18.96], [0.0, -0.42, 19.63], [-2.06, -3.34, 19.7], [0.0, -6.26, 19.78], [0.0, -8.54, 20.45], [0.01, -0.94, 21.98], [0.01, -3.2, 22.64], [-2.08, -6.16, 22.78], [4.08, -9.07, 22.76], [4.08, -11.37, 23.48], [-0.06, -3.66, 24.95], [0.05, -6.07, 25.41], [-1.94, -8.95, 25.8], [4.13, -11.79, 25.79], [-1.69, -5.15, 26.72], [-2.06, -13.93, 7.1], [4.11, -7.22, 7.77], [-2.06, -10.05, 7.77], [2.05, -4.08, 7.8], [2.06, -6.32, 8.52], [4.11, -7.66, 10.03], [-4.12, -9.98, 10.64], [-2.06, -12.88, 10.71], [2.06, -6.81, 10.87], [-2.06, -9.07, 11.5], [-4.11, -10.47, 12.98], [2.06, -3.76, 13.65], [4.11, -6.68, 13.72], [-2.06, -9.6, 13.8], [-2.06, -11.88, 14.47], [2.06, -4.3, 15.97], [2.06, -6.59, 16.64], [-4.11, -9.5, 16.71], [-2.06, -12.42, 16.79], [-2.06, -14.7, 17.46], [2.06, -7.13, 18.96], [-2.06, -9.41, 19.63], [2.06, -3.34, 19.7], [4.11, -6.26, 19.78], [4.11, -8.54, 20.45], [-2.08, -9.94, 21.97], [-2.07, -12.2, 22.66], [2.06, -6.11, 22.55], [-4.12, -9.03, 22.81], [-4.12, -11.3, 23.51], [-2.02, -12.66, 25.0], [4.03, -6.01, 25.51], [2.03, -8.93, 25.37], [-4.14, -11.86, 25.84], [2.0, -5.19, 25.85], [2.06, -13.93, 7.1], [-4.12, -7.22, 7.77], [2.05, -10.05, 7.77], [-0.01, -13.07, 7.8], [-0.0, -15.3, 8.52], [-4.11, -7.66, 10.03], [-0.0, -9.98, 10.64], [2.06, -12.88, 10.71], [-0.0, -15.8, 10.87], [2.06, -9.07, 11.5], [0.0, -10.47, 12.98], [0.0, -12.75, 13.65], [-4.11, -6.68, 13.72], [2.06, -9.6, 13.8], [2.06, -11.88, 14.47], [0.0, -13.29, 15.97], [0.0, -15.57, 16.64], [0.0, -9.5, 16.71], [2.06, -12.42, 16.79], [2.06, -14.7, 17.46], [0.0, -16.12, 18.96], [2.06, -9.41, 19.63], [0.0, -12.33, 19.7], [-4.11, -6.26, 19.78], [-4.11, -8.54, 20.45], [2.06, -10.02, 21.9], [2.06, -12.26, 22.67], [0.0, -15.14, 22.81], [0.02, -9.1, 22.75], [0.03, -11.4, 23.47], [2.09, -12.87, 25.17], [-4.08, -5.99, 26.14], [6.04, -8.91, 25.81], [0.03, -11.82, 25.79], [-0.25, -14.12, 26.7], [2.18, -11.59, 48.73], [3.84, -9.34, 48.55], [-0.91, -11.59, 48.78], [-0.86, -4.85, 46.47], [0.7, -11.59, 46.47], [2.21, -13.83, 46.49], [2.23, -11.59, 44.23], [-2.41, -4.85, 44.23], [-0.86, -2.6, 44.23], [5.32, -9.34, 42.04], [0.67, -11.59, 42.04], [2.22, -13.83, 42.04], [2.23, -11.59, 39.84], [-2.41, -4.85, 39.84], [-0.86, -2.6, 39.84], [-0.85, -4.85, 37.65], [0.67, -11.59, 37.65], [2.22, -9.34, 37.65], [2.23, -11.59, 35.45], [3.76, -9.34, 35.45], [-0.86, -2.6, 35.45], [-0.84, -4.85, 33.25], [0.66, -11.58, 33.29], [2.23, -13.83, 33.29], [2.23, -11.55, 31.15], [-2.37, -4.84, 31.11], [-0.89, -2.61, 31.02], [-0.96, -4.9, 28.74], [0.66, -11.52, 29.02], [2.14, -13.75, 29.09], [2.18, -7.09, 48.73], [-2.33, -13.84, 48.55], [-0.91, -7.1, 48.78], [5.31, -9.34, 46.47], [0.7, -7.1, 46.47], [2.21, -9.34, 46.49], [2.23, -7.09, 44.23], [3.76, -9.34, 44.23], [-0.86, -16.08, 44.23], [-0.85, -13.83, 42.04], [0.67, -7.09, 42.04], [2.22, -9.34, 42.04], [2.23, -7.09, 39.84], [3.76, -9.34, 39.84], [-0.86, -16.08, 39.84], [5.32, -9.34, 37.65], [0.67, -7.09, 37.65], [2.22, -4.85, 37.65], [2.23, -7.09, 35.45], [-2.41, -13.83, 35.45], [-0.86, -16.08, 35.45], [5.33, -9.35, 33.26], [0.68, -7.09, 33.27], [2.23, -9.32, 33.28], [2.23, -7.1, 31.05], [3.81, -9.35, 31.11], [-0.89, -16.08, 31.05], [5.33, -9.32, 28.8], [0.76, -7.11, 29.02], [2.2, -9.41, 28.9], [-3.99, -11.59, 48.73], [-2.33, -9.34, 48.55], [-0.91, -2.6, 48.78], [-0.86, -13.84, 46.47], [0.7, -2.6, 46.47], [2.21, -4.85, 46.49], [-3.94, -11.59, 44.23], [-2.41, -13.83, 44.23], [-0.86, -11.59, 44.23], [-0.85, -9.34, 42.04], [0.67, -2.6, 42.04], [2.22, -4.85, 42.04], [-3.94, -11.59, 39.84], [-2.41, -13.83, 39.84], [-0.86, -11.59, 39.84], [-0.85, -13.83, 37.65], [0.67, -2.6, 37.65], [-3.95, -9.34, 37.65], [-3.94, -11.59, 35.45], [-2.41, -9.34, 35.45], [-0.86, -11.59, 35.45], [-0.84, -13.83, 33.25], [0.67, -2.6, 33.27], [2.23, -4.86, 33.27], [-3.95, -11.61, 31.08], [-2.39, -13.83, 31.11], [-0.91, -11.58, 31.03], [-0.8, -13.87, 28.77], [0.67, -2.61, 28.97], [2.24, -4.85, 28.86], [-3.99, -7.09, 48.73], [-2.33, -4.85, 48.55], [-0.91, -16.08, 48.78], [-0.86, -9.34, 46.47], [0.7, -16.08, 46.47], [-3.96, -9.34, 46.49], [-3.94, -7.09, 44.23], [-2.41, -9.34, 44.23], [-0.86, -7.09, 44.23], [-0.85, -4.85, 42.04], [0.67, -16.08, 42.04], [-3.95, -9.34, 42.04], [-3.94, -7.09, 39.84], [-2.41, -9.34, 39.84], [-0.86, -7.09, 39.84], [-0.85, -9.34, 37.65], [0.67, -16.08, 37.65], [2.22, -13.83, 37.65], [-3.94, -7.09, 35.45], [-2.41, -4.85, 35.45], [-0.86, -7.09, 35.45], [-0.85, -9.34, 33.25], [0.67, -16.08, 33.28], [-3.94, -9.35, 33.28], [-3.93, -7.11, 31.12], [-2.37, -9.36, 31.07], [-0.88, -7.09, 31.03], [-0.91, -9.29, 28.76], [0.81, -16.11, 29.1], [-4.01, -9.38, 28.96]], "largest_force_eV_per_A": 0.079}, "run_times": ["structure search with the learned potential PET-MAD and D3 (225 atoms): 275 s on 16 vCPUs (AMD EPYC).", "r²SCAN+rVV10 potentials and edges of a bulk crystal in our DFT code, 2 runs (3 to 5 atoms): 6 to 7 s each on 16 vCPUs (AMD EPYC).", "HSE06 band edges of a bulk crystal in our DFT code (5 atoms): 17 s on 16 vCPUs (Intel Xeon).", "HSE06 band edges of a bulk crystal in our DFT code (3 atoms): 15 s on 16 vCPUs (AMD EPYC).", "r²SCAN+rVV10 relaxation of a slab in our DFT code, 3 runs (105 to 225 atoms): 107 to 2,653 s each on 16 vCPUs (AMD EPYC, Intel Xeon).", "r²SCAN+rVV10 single point of a slab in our DFT code, 3 runs (105 to 225 atoms): 58 to 822 s each on 16 vCPUs (AMD EPYC, Intel Xeon)."]}